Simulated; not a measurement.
{"material": "amorphous Si₈₈Y₁₂ oxynitride with 14% N", "family": "silicate, aluminate and oxynitride glasses", "design": {"Al": 0, "Mg": 0, "Sr": 0, "La": 0, "Y": 12, "Sc": 0, "Ta": 0, "Ti": 0, "nitrogen": 14}, "nominal_atomic_percent": {"Si": 31.28, "Y": 4.27, "O": 55.43, "N": 9.02}, "method": "One small cell of this glass, which a learned potential quenched from the melt. r²SCAN in the DFT code relaxed the atoms without spin, in a cell whose volume the potential had set, and HSE06 was run on the result. A gap lies between a cell's highest filled and lowest empty levels at Γ, so tail and defect states count. The formation energy is from the elements' crystals and O₂ and N₂ molecules, with no correction. The quench is many orders of magnitude faster than any real melt's, and the glass has no hydrogen or pores, so a deposited film may be denser or lighter. This composition may crystallise, unmix or lose nitrogen when it is really melted.", "check_against_measurements": "None of these values has been checked against measurements.", "atoms_in_the_cell": {"N": 7, "O": 44, "Si": 25, "Y": 3}, "shows_crystalline_order": false, "formation_energy_ev_per_atom": -2.682, "r2scan_gap_ev": 3.889, "hse06_gap_ev": 4.834, "relaxation": {"converged": true, "steps": 6, "energy_change_ev": -0.13, "largest_force_left_ev_per_angstrom": 0.048}, "structure_from_the_learned_potential": {"cubic_cell_side_angstrom": 10.357, "positions_angstrom": {"N": [[7.744, 2.803, 0.572], [9.088, 3.425, 8.59], [1.291, 5.991, 4.764], [2.991, 0.738, 0.745], [1.353, 9.08, 4.888], [5.217, 7.535, 7.148], [0.764, 0.389, 9.168]], "O": [[9.356, 5.06, 5.947], [5.407, 1.417, 1.378], [4.358, 1.749, 6.724], [1.522, 6.423, 1.744], [3.782, 5.555, 5.844], [3.458, 5.842, 8.447], [1.772, 8.701, 0.444], [6.58, 2.469, 8.3], [9.413, 8.667, 8.837], [0.228, 8.619, 2.558], [7.604, 1.39, 5.285], [6.453, 7.625, 4.59], [6.487, 5.546, 3.119], [9.771, 4.246, 3.461], [8.859, 6.645, 3.846], [8.414, 0.781, 9.305], [4.902, 6.582, 1.331], [1.454, 4.11, 8.529], [5.237, 3.811, 1.755], [5.102, 2.063, 4.21], [4.304, 9.035, 5.087], [0.138, 4.485, 0.4], [3.031, 0.793, 4.355], [5.132, 9.234, 0.8], [6.587, 3.796, 5.398], [4.886, 0.724, 9.16], [6.454, 7.576, 9.741], [7.111, 7.809, 2.023], [10.228, 7.595, 6.568], [2.887, 3.328, 4.861], [2.497, 7.591, 6.73], [4.009, 3.234, 8.791], [3.698, 5.193, 3.27], [2.849, 4.644, 0.315], [6.81, 9.538, 6.212], [2.876, 8.651, 2.849], [8.978, 9.598, 4.55], [6.195, 5.303, 8.36], [0.202, 0.852, 3.146], [1.586, 3.57, 2.218], [7.278, 2.531, 3.021], [9.25, 0.147, 6.982], [9.989, 6.045, 8.754], [7.864, 7.029, 7.534]], "Si": [[9.62, 10.288, 8.585], [6.385, 6.877, 8.278], [4.981, 2.064, 8.234], [10.293, 4.457, 9.086], [5.069, 5.346, 2.375], [9.869, 5.451, 4.496], [1.767, 10.257, 10.314], [4.613, 0.347, 0.373], [9.423, 7.331, 7.938], [5.695, 8.444, 5.756], [8.185, 10.313, 5.786], [1.234, 7.53, 5.702], [7.32, 6.932, 3.417], [1.513, 4.871, 1.239], [6.473, 2.677, 1.579], [6.687, 2.478, 4.556], [1.615, 8.046, 1.938], [3.813, 1.999, 5.228], [2.964, 4.439, 9.057], [0.071, 9.718, 3.787], [2.933, 9.454, 4.308], [7.994, 2.365, 9.326], [5.917, 7.812, 0.891], [3.757, 6.631, 7.069], [2.799, 5.038, 4.667]], "Y": [[9.685, 2.682, 2.179], [3.341, 2.345, 2.351], [7.692, 4.438, 7.078]]}}, "structure_relaxed_by_dft": {"cubic_cell_side_angstrom": 10.357, "positions_angstrom": {"N": [[7.739, 2.764, 0.571], [9.079, 3.403, 8.593], [1.287, 5.987, 4.768], [2.982, 0.721, 0.724], [1.363, 9.096, 4.91], [5.233, 7.538, 7.145], [0.668, 0.455, 9.274]], "O": [[9.349, 5.063, 5.939], [5.374, 1.424, 1.376], [4.357, 1.751, 6.729], [1.547, 6.413, 1.761], [3.8, 5.562, 5.834], [3.468, 5.848, 8.432], [1.748, 8.692, 0.462], [6.573, 2.484, 8.288], [9.411, 8.653, 8.827], [0.233, 8.591, 2.595], [7.645, 1.419, 5.288], [6.478, 7.617, 4.607], [6.495, 5.553, 3.126], [9.76, 4.238, 3.452], [8.865, 6.631, 3.831], [8.344, 0.752, 9.295], [4.923, 6.577, 1.329], [1.457, 4.12, 8.491], [5.224, 3.81, 1.767], [5.112, 2.045, 4.221], [4.328, 9.038, 5.082], [0.157, 4.477, 0.374], [3.037, 0.796, 4.354], [5.128, 9.231, 0.796], [6.563, 3.803, 5.405], [4.898, 0.726, 9.164], [6.472, 7.591, 9.744], [7.106, 7.826, 2.035], [10.228, 7.603, 6.555], [2.895, 3.332, 4.862], [2.503, 7.584, 6.738], [3.999, 3.225, 8.8], [3.71, 5.205, 3.28], [2.843, 4.655, 0.283], [6.825, 9.564, 6.211], [2.883, 8.676, 2.854], [8.993, 9.611, 4.549], [6.175, 5.31, 8.39], [0.222, 0.831, 3.114], [1.61, 3.586, 2.205], [7.262, 2.546, 3.023], [9.267, 0.15, 6.989], [9.984, 6.019, 8.705], [7.857, 7.007, 7.529]], "Si": [[9.572, 10.277, 8.604], [6.389, 6.869, 8.29], [4.984, 2.071, 8.241], [10.29, 4.44, 9.055], [5.079, 5.352, 2.388], [9.87, 5.44, 4.498], [1.723, 10.243, 10.332], [4.606, 0.342, 0.367], [9.416, 7.316, 7.922], [5.724, 8.453, 5.762], [8.208, 10.335, 5.784], [1.242, 7.539, 5.716], [7.334, 6.935, 3.416], [1.519, 4.878, 1.212], [6.468, 2.672, 1.577], [6.689, 2.497, 4.562], [1.617, 8.04, 1.953], [3.823, 2.006, 5.232], [2.956, 4.443, 9.029], [0.085, 9.721, 3.793], [2.943, 9.449, 4.327], [7.983, 2.353, 9.316], [5.93, 7.813, 0.889], [3.772, 6.633, 7.06], [2.804, 5.045, 4.673]], "Y": [[9.666, 2.674, 2.162], [3.322, 2.31, 2.322], [7.686, 4.448, 7.088]]}}, "run_times": ["a learned potential's quench at 7 K/ps in LAMMPS, 4 melts to a run, 4 runs (397 to 402 atoms): 2,911 to 4,230 s each on 4 vCPUs (AMD EPYC, Intel Xeon).", "a learned potential's quench of 6 small cells in LAMMPS (79 atoms): 269 s on 4 vCPUs (AMD EPYC).", "r²SCAN relaxation, 6 runs (79 to 81 atoms): 29 to 46 s each on 16 vCPUs (AMD EPYC, Intel Xeon).", "r²SCAN single point, 6 runs (79 to 81 atoms): 5 to 9 s each on 16 vCPUs (AMD EPYC, Intel Xeon).", "HSE06 single point, 6 runs (79 to 81 atoms): 12 to 59 s each on 16 vCPUs (AMD EPYC, Intel Xeon)."]}